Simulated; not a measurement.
{"property": "segregation of a dopant, solute or vacancy to a planar fault", "host": "Ge", "host_structure": "diamond-cubic", "fault": "coherent twin boundary on (1 1 1)", "guest": "interstitial O, neutral", "series": ["Interstitials at the coherent twin boundary on (1 1 1) in diamond-cubic Ge"], "definition": "A segregation energy is that of the cell with the guest at a site, less that with it at the reference, 7.9 Å from the fault's middle. A negative one means that the fault binds the guest. The record is for this charge alone, which needn't be the stable one.", "method": "r²SCAN in VASP 6.6.1, with plane waves and PAW, in a fixed periodic cell of 240 sites, in which the faults lie 16 Å apart and the guest 13.9 Å from its images. The learned potential PET-MAD, which knows no charge, relaxed 17 starts, in the empty spheres and bonds near the fault and far from it. r²SCAN relaxed every atom from 5 starts, among them the potential's lowest forms, shaken and without symmetry. It took the PAW files Ge and O, and our own optimiser moved the atoms. Any Bader charges are critic2's, on VASP's grid, and any moments are within the PAW spheres. The plane waves had a cutoff of 500 eV, with Gaussian smearing of 0.01 eV, and energies are taken to zero width. The k-mesh was 2×2×1, shifted off Γ. Each final structure was run with and without spin, unless it had closed shells and a gap of over 0.4 eV, and the lower state kept. HSE06 and PBEsol repeated the main sites as single points on r²SCAN's structures, at 500 and 500 eV. The structures were scaled by 1.004 for PBEsol, which brings the pure host to that functional's own volume. HSE06 began from r²SCAN's spin, at the one k-point (¼, ¼, ¼) and with a coarser grid for the orbitals, and its energies add r²SCAN's change from those to its own mesh and grid. There is no spin–orbit coupling, and no vibration or temperature. Neighbours are listed out to 3.00 Å, or to 1.22 times the nearest one's distance if that is more. The clean fault's and the perfect crystal's values are from smaller cells, with their own meshes and cutoffs.", "known_errors": "No segregation energy has been checked against a measurement. Wider or longer cells moved ten guests' energies by 0.003 eV (3%) on average, and at most by 0.019. A search with about three times the starts, and harder shakes, changed one of 32 cases drawn at random by over 0.01 eV: an interstitial H, by 0.08. None of those guests had a lone pair. Any checks and tests that are quoted were made in another program, our DFT code, on like cells. On 33 cases in semiconductors, the two programs' segregation energies differed on average by 0.005 eV (2%) in r²SCAN and 0.004 (2%) in HSE06, and at most by 0.04 of 1.5 eV.", "segregation_energy_on_the_lowest_site_found_in_the_fault's_own_layers_eV": {"r2SCAN": -0.094, "HSE06": -0.096, "PBEsol": -0.093}, "agreement": "The methods agree on the sign. They span 0.003, or 3% of their mean size.", "sites": [{"height_ang": 0.0, "segregation_energy_eV": {"r2SCAN": -0.094, "HSE06": -0.096, "PBEsol": -0.093}, "r2SCAN": {"neighbours_ang": "2 Ge at 1.788, 2 Ge at 2.877", "bader_charge_e": -1.2, "gap_on_a_mesh_that_misses_the_band_edges_eV": 0.94}}, {"height_ang": 1.22, "segregation_energy_eV": {"r2SCAN": -0.063}, "r2SCAN": {"neighbours_ang": "2 Ge at 1.790, 1 Ge at 2.874", "bader_charge_e": -1.2, "gap_on_a_mesh_that_misses_the_band_edges_eV": 0.93}}, {"height_ang": -3.3, "segregation_energy_eV": {"r2SCAN": 0.025}, "r2SCAN": {"neighbours_ang": "2 Ge at 1.788, 1 Ge at 2.884", "bader_charge_e": -1.2, "gap_on_a_mesh_that_misses_the_band_edges_eV": 0.93}}, {"height_ang": -7.93, "role": "the reference", "stands_at_eV": 0.0, "r2SCAN": {"neighbours_ang": "2 Ge at 1.789, 1 Ge at 2.856", "bader_charge_e": -1.2, "gap_on_a_mesh_that_misses_the_band_edges_eV": 0.93}}], "relaxation_volume_at_the_reference_from_the_cell's_pressure_r2SCAN_ang3": 13.5, "clean_fault_r2SCAN": {"energy_mJ_per_m2": 33.8, "expansion_along_the_normal_ang": 0.009, "volume_for_each_site_ang3": 22.92}, "perfect_crystal_r2SCAN": {"space_group": "Fd-3m (227)", "unstrained_cell_to_which_the_indices_refer": {"a_ang": 5.68, "b_ang": 5.68, "c_ang": 5.68, "alpha": 90.0, "beta": 90.0, "gamma": 90.0}, "bulk_modulus_at_fixed_shape_and_sites_GPa": 73, "unstrained_gap_on_its_own_denser_mesh_eV": 0.37}, "structures_r2SCAN": {"about": "The atoms are those nearest the guest, in Å from it, with z along the fault's normal.", "cell_ang": [[12.049, -6.957, 0.0], [0.0, 13.913, 0.0], [0.0, 0.0, 32.812]], "at_a_height_of_0.0_ang": ["O 0.000 0.000 0.000", "Ge -0.521 -0.291 -1.686", "Ge -0.521 -0.292 1.686", "Ge 1.519 0.886 2.277", "Ge 1.518 0.887 -2.279", "Ge -0.571 -2.691 -2.129", "Ge -0.570 -2.692 2.130", "Ge -2.624 0.868 2.128", "Ge -2.625 0.868 -2.128", "Ge 3.417 -0.297 -1.251", "Ge 3.418 -0.299 1.249", "Ge 1.443 3.124 1.249", "Ge 1.443 3.124 -1.251", "Ge 1.445 -3.789 -1.244", "Ge 1.444 -3.791 1.242", "Ge -2.567 3.162 1.241", "Ge -2.567 3.163 -1.243"], "at_the_reference": ["O 0.000 0.000 0.000", "Ge 0.555 -1.493 -0.812", "Ge 0.563 1.672 0.302", "Ge -1.477 -2.442 0.104", "Ge -1.456 2.593 -0.675", "Ge 0.627 1.403 2.714", "Ge 0.618 -1.122 -3.220", "Ge 2.662 -2.273 0.133", "Ge -3.361 1.256 0.133", "Ge -3.369 -1.080 -0.689", "Ge -1.374 0.128 3.375", "Ge -1.381 -2.209 2.555", "Ge 2.654 2.426 -0.701", "Ge -1.397 0.089 -3.944", "Ge -1.388 2.421 -3.129", "Ge 2.608 -2.191 2.591", "Ge 2.619 0.139 3.409", "Ge -3.395 1.280 2.588"]}, "run_times": ["r²SCAN relaxation of the perfect crystal, in VASP (2 atoms): 169 s on 16 vCPUs (AMD EPYC).", "r²SCAN relaxation of a fault, with single points of it and of the perfect crystal, in VASP (20 atoms): 282 s on 32 vCPUs (AMD EPYC).", "a search of a guest's sites and forms on the learned potential PET-MAD (240 atoms): 183 s on 16 vCPUs (AMD EPYC).", "r²SCAN runs of the wide cell without a guest, in VASP, 2 runs (240 atoms): 1,547 to 3,998 s each on 32 vCPUs (AMD EPYC).", "r²SCAN relaxation and single point of a guest at one site, in VASP, 4 runs (241 atoms): 12,076 to 47,329 s each on 32 vCPUs (AMD EPYC, Intel Xeon).", "r²SCAN relaxation and single point of a guest at one site, in VASP (241 atoms): 64,469 s on 60 vCPUs (Intel Xeon).", "HSE06 single points on r²SCAN's structures, in VASP, 2 runs (241 atoms): 5,222 to 5,484 s each on 32 vCPUs (Intel Xeon).", "PBEsol search for the perfect crystal's volume, in VASP (2 atoms): 15 s on 16 vCPUs (AMD EPYC).", "PBEsol single points on r²SCAN's structures, in VASP, 2 runs (241 atoms): 1,065 to 1,082 s each on 32 vCPUs (AMD EPYC)."]}